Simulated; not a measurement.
{"title": "Ordered monolayers of R–C≡CH (R = butyl) on bare Cu(100)", "method": "Plane-wave PAW DFT in VASP 6.6.1, at 0 K with no vibrations. rev-vdW-DF2 relaxed the structures, and r²SCAN+rVV10, optB88-vdW and BEEF-vdW are single points on those. The three vdW-DFs use VASP's recommended PAW datasets at 500 eV, and r²SCAN+rVV10 harder ones at 600 eV. The single points have real-space projectors, a dipole correction and on a metal a finer mesh of k-points than the relaxations. Smearing is Gaussian, of 0.15 eV on a metal and otherwise 0.03, and energies are extrapolated to none. At each density, rigid molecules with extended chains were packed from random starts, the learned potential PET-MAD-S with D3 relaxed and varied the best of those, and DFT relaxed the lowest few. The free molecule is the lowest of up to four conformers, with its chain extended.", "known_errors": "This kind of calculation missed our marks against measured monolayers, each of which was compared at its measured density, or else at the one with the lowest energy per molecule. For 33 layers the change of work function was off by 0.5 to 0.6 eV (69 to 87%, by the functional), mostly too negative, which is about as poor as guessing one value. Only 8 of those were measured from a clean face, and there rev-vdW-DF2 was off by 0.4 eV (56%). The tilts of 22 were off by 23° (109%), mostly too large. The thicknesses of 13 were off by 18%, and the densities of 18 by 19%, both mostly too small. The energies are unchecked. A second, harder search of 55 random layers found a packing over 0.1 eV lower for 3 of them, by up to 0.3 eV (16%). It moved their changes of work function, which depend strongly on the packing, by about 0.14 eV (12%) on average, and by up to 1.6 eV. Finer k-points moved 16 layers' energies by at most 0.02 eV (0.3% on average). The layer is a perfect crystal with at most three molecules in its cell, on a flat face. So small a cell can space the heads unevenly, which overstates a layer's crowding. A real layer has disordered chains, domains and pinholes, and may rebuild the face, as thiolates do on Cu, Ag and Au by binding adatoms. The search started from the stated form of the head, with acidic protons free to move, so another form may be lower. No barrier to forming the layer, or to its falling apart, was calculated. The energies leave out the entropy that a gas loses on binding, and any solvent, so they don't by themselves say which density forms. ", "face": {"name": "bare Cu(100)", "made": "The slab was cut from the bulk crystal, with 4 atomic layers. The lowest 2 are held at the bulk's places. It keeps the lattice constants of r²SCAN+rVV10, and was relaxed again in each layer's own cell."}, "molecule": {"formula": "C₆H₁₀", "smiles": "C#CCCCC", "R": "butyl"}, "equation": "R–C≡CH → RCC* + ½ H₂", "notation": "* marks what is on the face, and a negative energy is downhill from the clean face and the gas. A tilt is from the face's normal, and the thickness runs from the clean face's highest atom to each molecule's highest, both other than H, and is averaged over the cell's molecules. The change of work function is that of the vacuum level over the face, against that under the slab.", "layers": [{"molecules_per_nm²": 5.26, "area_per_molecule_Å²": 19.0, "molecules_in_the_cell": 2, "k_points": "6×9", "energy_of_the_equation_per_molecule_eV": {"rev-vdW-DF2": -1.28, "r²SCAN+rVV10": -1.58, "optB88-vdW": -1.31, "BEEF-vdW": -0.73}, "energy_per_area_in_rev-vdW-DF2_eV_per_nm²": -6.7, "change_of_work_function_eV": {"rev-vdW-DF2": -1.96, "r²SCAN+rVV10": -1.99, "optB88-vdW": -1.92, "BEEF-vdW": -1.82}, "work_function_of_the_clean_slab_eV": {"rev-vdW-DF2": 4.82, "r²SCAN+rVV10": 4.66, "optB88-vdW": 4.83, "BEEF-vdW": 4.74}, "tilt_of_each_tail_degrees": [15, 17], "thickness_Å": 6.8, "gauche_bonds_within_the_cell's_tails": 0, "each_molecule's_bonds_to_the_face_Å": ["C–Cu 1.99, C–Cu 2.00, C–Cu 2.11, C–Cu 2.20, C–Cu 2.21, C–Cu 2.28", "C–Cu 1.96, C–Cu 2.08, C–Cu 2.08, C–Cu 2.10, C–Cu 2.24, C–Cu 2.36"], "packings_relaxed_with_the_potential": 78, "DFT's_other_packings_above_it_eV_per_molecule": [0.02, 0.04]}, {"molecules_per_nm²": 4.51, "area_per_molecule_Å²": 22.2, "molecules_in_the_cell": 2, "k_points": "5×7", "energy_of_the_equation_per_molecule_eV": {"rev-vdW-DF2": -1.32, "r²SCAN+rVV10": -1.65, "optB88-vdW": -1.34, "BEEF-vdW": -0.76}, "energy_per_area_in_rev-vdW-DF2_eV_per_nm²": -6.0, "change_of_work_function_eV": {"rev-vdW-DF2": -1.73, "r²SCAN+rVV10": -1.76, "optB88-vdW": -1.68, "BEEF-vdW": -1.6}, "work_function_of_the_clean_slab_eV": {"rev-vdW-DF2": 4.81, "r²SCAN+rVV10": 4.65, "optB88-vdW": 4.83, "BEEF-vdW": 4.73}, "tilt_of_each_tail_degrees": [43, 32], "thickness_Å": 6.0, "gauche_bonds_within_the_cell's_tails": 0, "each_molecule's_bonds_to_the_face_Å": ["C–Cu 1.98, C–Cu 2.02, C–Cu 2.15, C–Cu 2.16, C–Cu 2.17, C–Cu 2.19", "C–Cu 1.97, C–Cu 2.01, C–Cu 2.13, C–Cu 2.19, C–Cu 2.20, C–Cu 2.21"], "packings_relaxed_with_the_potential": 67, "DFT's_other_packings_above_it_eV_per_molecule": [0.06, 0.12]}, {"molecules_per_nm²": 3.94, "area_per_molecule_Å²": 25.4, "molecules_in_the_cell": 1, "k_points": "8×8", "energy_of_the_equation_per_molecule_eV": {"rev-vdW-DF2": -1.33, "r²SCAN+rVV10": -1.69, "optB88-vdW": -1.36, "BEEF-vdW": -0.71}, "energy_per_area_in_rev-vdW-DF2_eV_per_nm²": -5.3, "change_of_work_function_eV": {"rev-vdW-DF2": -1.56, "r²SCAN+rVV10": -1.6, "optB88-vdW": -1.53, "BEEF-vdW": -1.44}, "work_function_of_the_clean_slab_eV": {"rev-vdW-DF2": 4.84, "r²SCAN+rVV10": 4.69, "optB88-vdW": 4.86, "BEEF-vdW": 4.77}, "tilt_of_each_tail_degrees": [57], "thickness_Å": 4.9, "gauche_bonds_within_the_cell's_tails": 0, "each_molecule's_bonds_to_the_face_Å": ["C–Cu 2.01, C–Cu 2.01, C–Cu 2.17, C–Cu 2.18, C–Cu 2.21, C–Cu 2.22"], "packings_relaxed_with_the_potential": 58, "DFT's_other_packings_above_it_eV_per_molecule": [0.0, 0.12]}], "between_the_densities": {"molecules_per_nm²_with_the_lowest_energy_per_molecule": {"rev-vdW-DF2": 3.94, "r²SCAN+rVV10": 3.94, "optB88-vdW": 3.94, "BEEF-vdW": 4.51}, "one_density_is_within_0.05_eV_of_the_lowest_in_every_method": true, "energy_of_each_added_molecule_eV": {"from 3.94 to 4.51 per nm²": {"rev-vdW-DF2": -1.2, "r²SCAN+rVV10": -1.4, "optB88-vdW": -1.2, "BEEF-vdW": -1.1}, "from 4.51 to 5.26 per nm²": {"rev-vdW-DF2": -1.0, "r²SCAN+rVV10": -1.1, "optB88-vdW": -1.1, "BEEF-vdW": -0.5}}, "note": "An added molecule's energy is a small difference between two layers, which magnifies their errors several times."}, "structure_of_one_layer": {"molecules_per_nm²": 4.51, "cell_Å": [[-7.552, 2.518, 0.0], [-2.518, -5.035, 0.0], [0.0, 0.0, 30.0]], "atoms_Å": ["Cu -6.29 -1.26 1.00 held", "Cu -5.04 0.00 2.78 held", "Cu -3.79 1.25 4.60", "Cu -5.05 -2.51 6.45", "Cu -6.29 1.26 1.00 held", "Cu -7.55 -2.52 2.78 held", "Cu -6.30 -1.29 4.66", "Cu -5.01 -0.07 6.45", "Cu -3.78 -1.26 1.00 held", "Cu -2.52 0.00 2.78 held", "Cu -3.75 -3.79 4.59", "Cu -2.49 -2.46 6.51", "Cu -3.78 1.26 1.00 held", "Cu -5.04 -2.52 2.78 held", "Cu -3.77 -1.24 4.66", "Cu -2.52 0.03 6.47", "Cu -1.26 -1.26 1.00 held", "Cu 0.00 0.00 2.78 held", "Cu -8.80 -1.25 4.68", "Cu -7.55 -0.00 6.48", "Cu -3.78 -3.78 1.00 held", "Cu -2.52 -2.52 2.78 held", "Cu -1.27 -1.26 4.65", "Cu -0.02 -0.05 6.62", "Cu -8.81 -1.26 1.00 held", "Cu -7.55 0.00 2.78 held", "Cu -6.31 1.28 4.59", "Cu -7.52 -2.49 6.51", "C -6.36 1.22 7.56", "C -5.24 1.16 8.20", "C -4.49 0.92 9.45", "C -4.94 -0.39 10.12", "C -4.25 -0.64 11.45", "C -4.75 -1.91 12.13", "H -4.66 1.78 10.13", "H -3.40 0.89 9.24", "H -6.04 -0.35 10.26", "H -4.75 -1.23 9.42", "H -3.16 -0.72 11.29", "H -4.40 0.22 12.12", "H -4.62 -2.79 11.48", "H -5.83 -1.84 12.36", "H -4.23 -2.11 13.08", "C -3.97 -3.71 7.58", "C -2.86 -3.65 8.24", "C -2.11 -3.65 9.52", "C -2.59 -4.77 10.46", "C -1.91 -4.73 11.83", "C -2.35 -5.88 12.73", "H -2.25 -2.66 10.00", "H -1.03 -3.75 9.32", "H -3.69 -4.68 10.59", "H -2.42 -5.74 9.97", "H -0.81 -4.76 11.69", "H -2.13 -3.76 12.32", "H -2.13 -6.86 12.26", "H -3.44 -5.85 12.91", "H -1.85 -5.85 13.71"]}, "run_times": ["rev-vdW-DF2 relaxation of a molecule in VASP, with the learned potential PET-MAD-S choosing the steps (16 atoms): 193 s on 32 vCPUs (AMD EPYC).", "single points of a molecule in VASP, in rev-vdW-DF2, optB88-vdW, BEEF-vdW (16 atoms): 269 s on 32 vCPUs (AMD EPYC).", "single points of a molecule in VASP, in r²SCAN+rVV10 (16 atoms): 218 s on 32 vCPUs (AMD EPYC).", "rev-vdW-DF2 relaxation of a molecule in VASP, with the learned potential PET-MAD-S choosing the steps (2 atoms): 160 s on 8 vCPUs (AMD EPYC).", "single points of a molecule in VASP, in rev-vdW-DF2, optB88-vdW, BEEF-vdW (2 atoms): 206 s on 8 vCPUs (AMD EPYC).", "single points of a molecule in VASP, in r²SCAN+rVV10 (2 atoms): 183 s on 8 vCPUs (AMD EPYC).", "search over packings with the learned potential PET-MAD-S and D3, 2 runs (54 to 58 atoms): 277 to 371 s each on 32 vCPUs (AMD EPYC, Intel Xeon).", "rev-vdW-DF2 relaxation in VASP, with the learned potential PET-MAD-S choosing the steps, 6 runs (54 to 58 atoms): 799 to 3,892 s each on 32 vCPUs (AMD EPYC, Intel Xeon).", "rev-vdW-DF2 relaxation in VASP, with the learned potential PET-MAD-S choosing the steps, 11 runs (16 to 31 atoms): 492 to 1,583 s each on 16 vCPUs (AMD EPYC, Intel Xeon).", "single points in VASP, in rev-vdW-DF2, optB88-vdW, BEEF-vdW, 3 runs (54 to 58 atoms): 1,681 to 2,134 s each on 32 vCPUs (AMD EPYC).", "single points in VASP, in rev-vdW-DF2, optB88-vdW, BEEF-vdW, 7 runs (16 to 31 atoms): 1,008 to 2,048 s each on 16 vCPUs (AMD EPYC).", "single points in VASP, in r²SCAN+rVV10, 6 runs (16 to 58 atoms): 981 to 2,013 s each on 32 vCPUs (AMD EPYC, Intel Xeon).", "single points in VASP, in rev-vdW-DF2, with spin, 2 runs (54 to 58 atoms): 535 to 636 s each on 32 vCPUs (AMD EPYC).", "search over packings with the learned potential PET-MAD-S and D3 (31 atoms): 165 s on 16 vCPUs (AMD EPYC).", "single points in VASP, in rev-vdW-DF2, with spin (31 atoms): 533 s on 16 vCPUs (AMD EPYC)."]}